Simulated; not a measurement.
{"reaction": "PtCl2(CO) + CH4 → PtH(CH3)Cl2(CO)", "what": "Oxidative addition in the gas: the metal inserts into the C–H bond of CH4.", "about": "One reaction of two uncharged molecules in the gas. The first is a precursor for atomic layer or chemical vapour deposition, a fragment of one or the product of its earlier exchanges, and the other a co-reactant, etchant, by-product or radical that it may meet. Such reactions run where doses overlap, and are only analogues of those on a surface. The reaction was listed by rule, so the same pair may react faster in another way, and its molecules may never have been made. Each is taken as a monomer, though some, such as BH3 and many of Al's, dimerise. Formulas show which atoms are joined, and no multiple bonds.", "method": {"program": "PySCF 2.15.1, in Gaussian basis sets with density fitting. Elements beyond Kr have scalar-relativistic core potentials, and lighter ones no relativity.", "search": "The learned potential OrbMol-v2 searched each molecule's shapes, conformers and spins. It sought the path from random guesses with the bonds half made, and by drawing the free molecules together, and followed each saddle down on both sides. Isomers of one complex are taken to interconvert freely.", "structures": "The lowest few forms of each molecule and the lowest path's saddles were relaxed in ωB97X-D3(BJ), in def2-TZVP with def2-SVP on C and H. So were that path's intermediates, and the reactants' complex and the deepest one where the potential binds them by over 34 kJ/mol, in one whole spin. That functional also gave the harmonic vibrations (by finite differences), the dipoles, the Mayer bond orders and the Hirshfeld charges, whose free atoms are spherical, spin-restricted Hartree–Fock ones.", "energies": "Single points on those structures in def2-TZVPD, with no counterpoise correction. ωB97M-V is the main method, and each molecule has the spin that is lowest in it. Open shells are unrestricted, and so is a singlet saddle, pair's complex or molecule with a partly filled d shell, where ωB97X-D3(BJ) finds that lower. Those states were tested for stability only in that functional, from which the others start. The d⁰ molecules of Cr, Ru and Os were tested too, unless a doubt says otherwise, but are taken as open shells only where all four functionals prefer that by 8 kJ/mol or more, since exact exchange favours it. Other singlet molecules are restricted and untested. r²SCAN has no exact exchange, and usually puts barriers too low. Spin–orbit coupling is left out, but for the levels of free O, OH and halogen atoms, which are from separate first-order PBE0 runs in our DFT code.", "CCSD(T)": "On restricted Hartree–Fock orbitals with a frozen core, in def2-TZVPP, plus MP2's change on going to def2-QZVPP. It isn't extrapolated to a complete basis. Transition metals' outer s and p shells, and the d shells of Ga to Br and In to I, are correlated in these valence bases with no counterpoise correction, which overbinds their saddles and complexes (by up to 26 kJ/mol, or 39%, in a few tests in MP2).", "thermal_terms": "Ideal gases at 1 bar, of rigid rotors with unscaled harmonic vibrations, each in one conformer. The entropy of modes under about 100 cm⁻¹ is damped by Grimme's formula. All the methods share these terms.", "rates": "Transition-state theory from the free reactants over each saddle, with Eckart's tunnelling. That is in series with their meeting, as hard spheres 5 Å across, and with the products' parting, by detailed balance with such a meeting (or for a single product, with its falling apart at kT/h). They're forward rates, in the limit of high pressure, with any complex in a steady state. An error of 10 kJ/mol changes one eightfold at 300 °C. The shared entropies' error can be tenfold too, and isn't in the spread."}, "known_errors": ["Against measurements on small molecules, ωB97M-V missed three of our five marks. Its reaction enthalpies are off by 7 kJ/mol on average (8%) in 27 cases with no transition metal, which passed, and by 20 (24%) in 14 with one, which missed. Its 16 rates of abstraction are off threefold on average, which passed. Its 12 other rates are off twentyfold, and their changes between like cases by 106%, which missed. The worst are its only two of transition metals: Ti(NMe2)4 with NH3 is ten million times too slow, for no known reason, and Fe(CO)4 with H2, which changes spin, 20,000 times too fast. Its 20 activation energies are off by 7 kJ/mol (42%), which missed. In that order CCSD(T), which lacks that Ti case, is off by 6%, 16%, elevenfold, eightfold and 21%. Four more cases have no calculated rate. Nearly all the rates are of silanes and germanes, and none is of Mo, W, Ru, Rh or Ir, nor of an exchange between centres, a silylation, an addition to an oxo or a transfer of O.", "In 47 random cases with a rate, most of them small, a separate search from other random starts gave one over ten times higher in 1 (2%), by 300,000 times, and over ten times lower in 2.", "DFT refines only the potential's lowest saddle for a stage, unless that fails. "], "molecules": {"PtCl2(CO)": {"spin": "singlet", "charges_e": ["Pt +0.41"], "dipole_D": 1.05, "symmetry_number": 2}, "CH4": {"spin": "singlet", "reacting_bonds": ["C–H 1.10 Å, order 1.00"], "dipole_D": 0.0, "symmetry_number": 12}, "PtH(CH3)Cl2(CO)": {"spin": "singlet", "reacting_bonds": ["Pt–C 2.03 Å, order 0.89", "Pt–H 1.50 Å, order 0.94"], "charges_e": ["Pt +0.46"], "dipole_D": 1.2, "symmetry_number": 1}}, "the_parted_bond_in_the_product": "C–H 2.43 Å, order 0.04", "reaction_enthalpy_at_298_K_kJ_mol": {"ωB97M-V": 33.1, "PW6B95-D3(BJ)": 47.7, "PBE0-D3(BJ)": 40.4, "r²SCAN-D4": 37.5, "CCSD(T)": 27.2, "range": "20.5 kJ/mol, 55% of their mean size", "signs": "agree"}, "of_which_zero_point_kJ_mol": 0.0, "reaction_entropy_at_298_K_J_mol_K": -129.6, "ωB97M-V_reaction_free_energy_at_1_bar_kJ_mol": {"100 °C": 81.5, "200 °C": 94.3, "300 °C": 106.7, "400 °C": 118.8}, "paths": [{"whole_spin": "singlet", "tries": 192, "path": "The lowest found. A lower one may exist.", "stages": [{"saddle_between": "the reactants' complex and the product, by descents in DFT", "imaginary_mode_cm-1": "698i", "enthalpy_over_the_free_reactants_at_298_K_kJ_mol": {"ωB97M-V": 41.5, "PW6B95-D3(BJ)": 55.8, "PBE0-D3(BJ)": 47.7, "r²SCAN-D4": 47.3, "CCSD(T)": 36.9, "range": "18.9 kJ/mol, 41% of their mean size", "signs": "agree"}, "of_which_zero_point_kJ_mol": -3.1, "entropy_at_298_K_J_mol_K": -135.0, "parting": ["C–H 1.81 Å, order 0.20"], "forming": ["Pt–C 2.07 Å, order 0.75", "Pt–H 1.53 Å, order 0.80"], "charge_on_the_first_reactants_atoms_e": -0.06, "structure_Å": "Pt 0.00 0.00 0.00; C -1.83 -0.15 0.90; O -2.87 -0.16 1.35; Cl -0.66 -1.51 -1.60; Cl 0.70 1.43 1.65; C 1.87 0.10 -0.87; H 2.42 1.03 -0.65; H 1.88 -0.14 -1.94; H 0.34 1.04 -1.08; H 2.32 -0.73 -0.31"}], "lowest_complexes_found": [{"what": "the reactants' complex", "enthalpy_over_the_free_reactants_at_298_K_kJ_mol": {"ωB97M-V": -54.1, "PW6B95-D3(BJ)": -45.0, "PBE0-D3(BJ)": -50.1, "r²SCAN-D4": -46.5, "range": "9.1 kJ/mol, 19% of their mean size", "signs": "agree"}, "entropy_at_298_K_J_mol_K": -138.4, "parting": ["C–H 1.12 Å, order 0.86"], "forming": ["Pt–C 2.40 Å, order 0.24", "Pt–H 2.06 Å, order 0.13"], "other_bonds_between_the_two": ["Pt–H 2.07 Å, order 0.13"], "charge_on_the_first_reactants_atoms_e": -0.14}]}], "rates": {"°C": [100, 200, 300, 400], "log10_rate_constant_cm3_per_molecule_and_s": {"ωB97M-V": [-19.2, -17.8, -16.8, -16.1], "PW6B95-D3(BJ)": [-21.2, -19.4, -18.1, -17.2], "PBE0-D3(BJ)": [-20.0, -18.5, -17.4, -16.6], "r²SCAN-D4": [-20.0, -18.4, -17.3, -16.5], "CCSD(T)": [-18.5, -17.3, -16.4, -15.7], "range": [2.7, 2.1, 1.7, 1.5]}, "ωB97M-V_log10_chance_per_collision": [-9.9, -8.6, -7.7, -7.0], "ωB97M-V_limited_at_300_°C_by": "a saddle", "ωB97M-V_tunnelling_factor_at_the_highest_saddle": [1.4, 1.2, 1.1, 1.1]}, "doubts": ["A single product has to lose its energy in collisions, so at a reactor's low pressure the rate can be far lower, or the product may fall apart in another way.", "Some of these results are doubtful; see the notes after them."], "notes_on_the_results": {"doubts": ["In ωB97X-D3(BJ) PtH(CH3)Cl2(CO) has a singlet form at least 102 kJ/mol lower, in which a new C–H bond has formed, so it may not last."]}, "run_times": ["search over shapes, conformers and spins, with the learned potential OrbMol-v2, 3 runs (5 to 10 atoms): 9 to 48 s each on 4 vCPUs (AMD EPYC, Intel Xeon).", "ωB97X-D3(BJ) relaxations and vibrations, and single points in four functionals, in PySCF (5 atoms): 673 s on 16 vCPUs (AMD EPYC).", "ωB97X-D3(BJ) relaxations and vibrations, and single points in four functionals, in PySCF (5 atoms): 15 s on 4 vCPUs (AMD EPYC).", "ωB97X-D3(BJ) relaxations and vibrations, and single points in four functionals, in PySCF (10 atoms): 1,029 s on 8 vCPUs (AMD EPYC).", "search for a reaction's path, with the learned potential OrbMol-v2, 2 runs (10 atoms): 193 to 275 s each on 16 vCPUs (AMD EPYC).", "ωB97X-D3(BJ) saddle search and vibrations, and single points in four functionals, in PySCF (10 atoms): 908 s on 8 vCPUs (AMD EPYC).", "ωB97X-D3(BJ) relaxation of a complex, its vibrations, and single points in four functionals, in PySCF (10 atoms): 448 s on 8 vCPUs (AMD EPYC).", "CCSD(T) in a triple-zeta basis, and MP2 in that and a quadruple-zeta one, in PySCF, 2 runs (10 atoms): 1,442 to 1,575 s each on 16 vCPUs (AMD EPYC).", "CCSD(T) in a triple-zeta basis, and MP2 in that and a quadruple-zeta one, in PySCF (5 atoms): 563 s on 8 vCPUs (AMD EPYC).", "CCSD(T) in a triple-zeta basis, and MP2 in that and a quadruple-zeta one, in PySCF (5 atoms): 7 s on 4 vCPUs (AMD EPYC)."]}